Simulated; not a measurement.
{"reaction": "MoI4 + SiH2Cl2 → MoHI3 + SiHCl2I", "what": "Exchange of ligands in the gas: I on Mo changes places with H on the Si of SiH2Cl2.", "about": "One reaction of two uncharged molecules in the gas. The first is a precursor for atomic layer or chemical vapour deposition, a fragment of one or the product of its earlier exchanges, and the other a co-reactant, etchant, by-product or radical that it may meet. Such reactions run where doses overlap, and are only analogues of those on a surface. The reaction was listed by rule, so the same pair may react faster in another way, and its molecules may never have been made. Each is taken as a monomer, though some, such as BH3 and many of Al's, dimerise. Formulas show which atoms are joined, and no multiple bonds.", "method": {"program": "PySCF 2.15.1, in Gaussian basis sets with density fitting. Elements beyond Kr have scalar-relativistic core potentials, and lighter ones no relativity.", "search": "The learned potential OrbMol-v2 searched each molecule's shapes, conformers and spins. It sought the path from random guesses with the bonds half made, and by drawing the free molecules together, and followed each saddle down on both sides. Isomers of one complex are taken to interconvert freely.", "structures": "The lowest few forms of each molecule and the lowest path's saddles were relaxed in ωB97X-D3(BJ), in def2-TZVP with def2-SVP on C and H. So were that path's intermediates, and the reactants' complex and the deepest one where the potential binds them by over 34 kJ/mol, in one whole spin. That functional also gave the harmonic vibrations (by finite differences), the dipoles, the Mayer bond orders and the Hirshfeld charges, whose free atoms are spherical, spin-restricted Hartree–Fock ones. A structure that is marked as repeated is ωB97X-V's instead, as are its vibrations.", "energies": "Single points on those structures in def2-TZVPD, with no counterpoise correction. ωB97M-V is the main method, and each molecule has the spin that is lowest in it. Open shells are unrestricted, and so is a singlet saddle, pair's complex or molecule with a partly filled d shell, where ωB97X-D3(BJ) finds that lower. Those states were tested for stability only in that functional, from which the others start. The d⁰ molecules of Cr, Ru and Os were tested too, unless a doubt says otherwise, but are taken as open shells only where all four functionals prefer that by 8 kJ/mol or more, since exact exchange favours it. Other singlet molecules are restricted and untested. r²SCAN has no exact exchange, and usually puts barriers too low. Spin–orbit coupling is left out, but for the levels of free O, OH and halogen atoms, which are from separate first-order PBE0 runs in our DFT code.", "CCSD(T)": "On restricted Hartree–Fock orbitals with a frozen core, in def2-TZVPP, plus MP2's change on going to def2-QZVPP. It isn't extrapolated to a complete basis. Transition metals' outer s and p shells, and the d shells of Ga to Br and In to I, are correlated in these valence bases with no counterpoise correction, which overbinds their saddles and complexes (by up to 26 kJ/mol, or 39%, in a few tests in MP2).", "thermal_terms": "Ideal gases at 1 bar, of rigid rotors with unscaled harmonic vibrations, each in one conformer. The entropy of modes under about 100 cm⁻¹ is damped by Grimme's formula. All the methods share these terms.", "rates": "Transition-state theory from the free reactants over each saddle, with Eckart's tunnelling. That is in series with their meeting, as hard spheres 5 Å across, and with the products' parting, by detailed balance with such a meeting (or for a single product, with its falling apart at kT/h). They're forward rates, in the limit of high pressure, with any complex in a steady state. An error of 10 kJ/mol changes one eightfold at 300 °C. The shared entropies' error can be tenfold too, and isn't in the spread."}, "known_errors": ["Against measurements on small molecules, ωB97M-V missed three of our five marks. Its reaction enthalpies are off by 7 kJ/mol on average (8%) in 27 cases with no transition metal, which passed, and by 20 (24%) in 14 with one, which missed. Its 16 rates of abstraction are off threefold on average, which passed. Its 12 other rates are off twentyfold, and their changes between like cases by 106%, which missed. The worst are its only two of transition metals: Ti(NMe2)4 with NH3 is ten million times too slow, for no known reason, and Fe(CO)4 with H2, which changes spin, 20,000 times too fast. Its 20 activation energies are off by 7 kJ/mol (42%), which missed. In that order CCSD(T), which lacks that Ti case, is off by 6%, 16%, elevenfold, eightfold and 21%. Four more cases have no calculated rate. Nearly all the rates are of silanes and germanes, and none is of Mo, W, Ru, Rh or Ir, nor of an exchange between centres, a silylation, an addition to an oxo or a transfer of O.", "In 47 random cases with a rate, most of them small, a separate search from other random starts gave one over ten times higher in 1 (2%), by 300,000 times, and over ten times lower in 2.", "DFT refines only the potential's lowest saddle for a stage, unless that fails. "], "molecules": {"MoI4": {"spin": "triplet", "other_spins_over_it_kJ_mol": {"singlet, as one determinant that mixes spins (⟨S²⟩ is 1.01 in ωB97M-V), so the pure spin's gap can be twice this": {"ωB97M-V": 33.4, "PW6B95-D3(BJ)": 30.6, "PBE0-D3(BJ)": 33.5, "r²SCAN-D4": 39.8}}, "reacting_bonds": ["Mo–I 2.53 Å, order 1.28"], "charges_e": ["Mo +0.34"], "dipole_D": 0.0, "symmetry_number": 12}, "SiH2Cl2": {"spin": "singlet", "reacting_bonds": ["Si–H 1.47 Å, order 0.94"], "charges_e": ["Si +0.35"], "dipole_D": 1.23, "symmetry_number": 2}, "MoHI3": {"spin": "triplet", "other_spins_over_it_kJ_mol": {"singlet, as one determinant that mixes spins (⟨S²⟩ is 1.00 in ωB97M-V), so the pure spin's gap can be twice this": {"ωB97M-V": 38.3, "PW6B95-D3(BJ)": 33.8, "PBE0-D3(BJ)": 36.9, "r²SCAN-D4": 41.6}}, "reacting_bonds": ["Mo–H 1.65 Å, order 0.97"], "charges_e": ["Mo +0.36"], "dipole_D": 0.47, "symmetry_number": 3}, "SiHCl2I": {"spin": "singlet", "reacting_bonds": ["Si–I 2.40 Å, order 1.21"], "charges_e": ["Si +0.30"], "dipole_D": 0.76, "symmetry_number": 1}}, "reaction_enthalpy_at_298_K_kJ_mol": {"ωB97M-V": 43.3, "PW6B95-D3(BJ)": 61.7, "PBE0-D3(BJ)": 54.4, "r²SCAN-D4": 57.1, "CCSD(T)": 58.9, "range": "18.4 kJ/mol, 33% of their mean size", "signs": "agree"}, "of_which_zero_point_kJ_mol": -3.7, "reaction_entropy_at_298_K_J_mol_K": 29.8, "ωB97M-V_reaction_free_energy_at_1_bar_kJ_mol": {"100 °C": 31.6, "200 °C": 27.7, "300 °C": 23.5, "400 °C": 19.2}, "paths": [{"whole_spin": "triplet", "tries": 192, "path": "The lowest found. A lower one may exist.", "stages": [{"repeated": "So it was repeated in ωB97X-V, which gave any structure and vibrations here. ", "saddle_between": "the reactants' complex and the products' complex, by descents in DFT", "imaginary_mode_cm-1": "103i", "enthalpy_over_the_free_reactants_at_298_K_kJ_mol": {"ωB97M-V": 84.2, "PW6B95-D3(BJ)": 68.5, "PBE0-D3(BJ)": 70.0, "r²SCAN-D4": 87.0, "range": "18.5 kJ/mol, 24% of their mean size", "signs": "agree"}, "of_which_zero_point_kJ_mol": 2.1, "entropy_at_298_K_J_mol_K": -169.8, "parting": ["Mo–I 2.86 Å, order 0.69", "Si–H 1.61 Å, order 0.52"], "forming": ["Mo–H 1.83 Å, order 0.38", "Si–I 2.76 Å, order 0.65"], "other_bonds_between_the_two": ["Mo–Cl 2.78 Å, order 0.31", "Mo–Si 2.86 Å, order 0.29"], "charge_on_the_first_reactants_atoms_e": -0.06, "spin_on_them": 1.96, "structure_Å": "Mo 0.00 0.00 0.00; I 2.56 0.96 0.85; I -0.98 0.52 2.34; I -1.63 -1.44 -1.43; I -0.44 2.18 -1.35; Cl 1.03 -2.39 0.98; Si 2.39 -1.52 -0.34; H 3.73 -1.75 0.21; H 1.31 -0.63 -1.11; Cl 2.54 -2.57 -2.10"}], "lowest_complexes_found": [{"what": "the reactants' complex", "enthalpy_over_the_free_reactants_at_298_K_kJ_mol": {"ωB97M-V": -10.7, "PW6B95-D3(BJ)": -16.3, "PBE0-D3(BJ)": -12.5, "r²SCAN-D4": -4.4, "range": "11.9 kJ/mol, 108% of their mean size", "signs": "agree"}, "entropy_at_298_K_J_mol_K": -136.7, "parting": ["Mo–I 2.53 Å, order 1.25", "Si–H 1.47 Å, order 0.94"], "forming": ["Mo–H 4.02 Å, order 0.00", "Si–I 3.92 Å, order 0.00"], "charge_on_the_first_reactants_atoms_e": 0.02, "spin_on_them": 2.0}]}], "rates": {"°C": [100, 200, 300, 400], "log10_rate_constant_cm3_per_molecule_and_s": {"ωB97M-V": [-27.1, -24.5, -22.8, -21.6], "PW6B95-D3(BJ)": [-24.9, -22.8, -21.4, -20.3], "PBE0-D3(BJ)": [-25.2, -23.0, -21.5, -20.5], "r²SCAN-D4": [-27.5, -24.8, -23.1, -21.8], "range": [2.6, 2.0, 1.7, 1.5]}, "ωB97M-V_log10_chance_per_collision": [-17.5, -15.0, -13.3, -12.1], "ωB97M-V_limited_at_300_°C_by": "a saddle", "ωB97M-V_tunnelling_factor_at_the_highest_saddle": [1.0, 1.0, 1.0, 1.0]}, "run_times": ["search over shapes, conformers and spins, with the learned potential OrbMol-v2, 4 runs (5 atoms): 13 to 17 s each on 4 vCPUs (AMD EPYC, Intel Xeon).", "ωB97X-D3(BJ) relaxations and vibrations, and single points in four functionals, in PySCF, 2 runs (5 atoms): 1,885 to 7,653 s each on 16 vCPUs (AMD EPYC).", "ωB97X-D3(BJ) relaxations and vibrations, and single points in four functionals, in PySCF (5 atoms): 66 s on 4 vCPUs (AMD EPYC).", "ωB97X-D3(BJ) relaxations and vibrations, and single points in four functionals, in PySCF (5 atoms): 113 s on 8 vCPUs (AMD EPYC).", "search for a reaction's path, with the learned potential OrbMol-v2, 2 runs (10 atoms): 218 to 420 s each on 16 vCPUs (AMD EPYC).", "ωB97X-D3(BJ) saddle search and vibrations, and single points in four functionals, in PySCF (10 atoms): 9,653 s on 16 vCPUs (AMD EPYC).", "ωB97X-V saddle search and vibrations, and single points in four functionals, in PySCF (10 atoms): 9,976 s on 32 vCPUs (AMD EPYC).", "ωB97X-D3(BJ) relaxation of a complex, its vibrations, and single points in four functionals, in PySCF (10 atoms): 3,386 s on 16 vCPUs (Intel Xeon).", "CCSD(T) in a triple-zeta basis, and MP2 in that and a quadruple-zeta one, in PySCF (5 atoms): 5,067 s on 32 vCPUs (AMD EPYC).", "CCSD(T) in a triple-zeta basis, and MP2 in that and a quadruple-zeta one, in PySCF (5 atoms): 63 s on 4 vCPUs (AMD EPYC).", "CCSD(T) in a triple-zeta basis, and MP2 in that and a quadruple-zeta one, in PySCF (5 atoms): 3,852 s on 16 vCPUs (Intel Xeon).", "CCSD(T) in a triple-zeta basis, and MP2 in that and a quadruple-zeta one, in PySCF (5 atoms): 155 s on 8 vCPUs (AMD EPYC)."]}